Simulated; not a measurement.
{"property": "ideal tensile strength", "host": "CuAl2", "host_structure": "C16", "load": "tension along [0 0 1]", "series": ["Ideal strengths of C16 CuAl2", "The ideal strength of C16 crystals in tension along [0 0 1]"], "definition": "The crystal is stretched along [0 0 1], which is z, with its atoms and the other five stresses relaxed. The x axis is along [1 0 0]. The ideal strength is the first peak of the true stress against the engineering strain, along a path that keeps the cell's periodicity and the symmetry that the load leaves. It is an upper bound for a crystal with no defects, and real ones usually fail far below it.", "method": "r²SCAN, PBEsol and RPBE each relaxed the crystal and followed its own path, in VASP 6.6.1 (a patched build), in a cell of 6 atoms with 1,000 k-points and Methfessel–Paxton smearing of 0.2 eV. All values are from plane waves to 600 eV and the PAW datasets Cu_GW and Al. Stresses were corrected for the basis's Pulay stress. An optimiser of ours relaxed whatever the load's symmetry leaves free, until what was left should change the stress by about 1% or 0.02 GPa, though a point, even the peak, can be some 6% high where the crystal is about to give way. The highest point was then nudged, within that symmetry, and relaxed again more tightly. A fall of under 2% or 0.12 GPa isn't counted as a peak. The peak is the highest calculated point, so its strain can be off by half a step, and its stress can be about 2% low. The runs had no spin. r²SCAN's path was tested near its highest stress, and further back if it was unstable there. The test took the phonons by finite displacements (Phonopy), at the 4 wavevectors of a supercell of 24 atoms with 125 k-points, and long waves in every direction from the elastic constants under that stress. It misses instabilities at other wavevectors, and any that has healed by that strain. Wavevectors are in the conventional cell's reciprocal vectors. There is no spin–orbit coupling, zero-point motion or temperature.", "known_errors": "On the cases calculated so far, the main method missed its check against published measurements, most of them taken from abstracts or at second hand: the limit in tension should be at least the strength of the best whiskers, nanowires and sheets, and was 2.4 times that at the median of 31 axes. But it was over 10% below in 5, mostly fcc metals along [1 1 0], whose measurements are themselves doubtful. Over all, the order was right in 84% of the pairs whose measurements differ by over 30%. In a sample of cases, a finer k-mesh with less smearing moved most peaks by under 1%, but several metals' by up to 7%. Where a curve pauses, the mesh can also decide whether that pause counts as the first peak, and so change the value severalfold. Single points in a second code, our DFT code, on the same structures gave most peak stresses within 2%, and all over 1 GPa within 6%. A metal's first slope is less certain than its peak. ", "doubts": ["Some of these results are doubtful; see the notes after them."], "peak_stress_GPa": {"r2SCAN": 7.18, "PBEsol": 8.38, "RPBE": 7.42}, "agreement": "The methods span 1.2 GPa, or 16% of their mean size.", "strain_at_the_peak_percent": {"r2SCAN": 6.2, "PBEsol": 11.2, "RPBE": 11.2}, "how_the_path_ends": {"r2SCAN, PBEsol and RPBE": "The stress passes through a smooth peak."}, "earlier_instability": "In r²SCAN no tested phonon or long wave is clearly unstable at a strain of 5.6%, where the stress is 99% of its highest.", "peak_stress_over_modulus_under_this_load_r2SCAN": 0.042, "unstrained_crystal": {"space_group": "I4/mcm (140)", "conventional_cell_to_which_the_indices_refer": {"r2SCAN": {"a_ang": 5.986, "c_ang": 4.807}, "PBEsol": {"a_ang": 5.997, "c_ang": 4.826}, "RPBE": {"a_ang": 6.101, "c_ang": 4.917}}, "modulus_under_this_load_from_the_elastic_constants_r2SCAN_GPa": 169, "the_same_from_a_parabola_through_the_path's_first_three_points_r2SCAN_GPa": 176, "structure_r2SCAN": {"cell_ang": [[-2.993, 2.993, 2.403], [2.993, -2.993, 2.403], [2.993, 2.993, -2.403]], "atoms_ang": ["Cu 0.000 0.000 1.202", "Cu 0.000 0.000 3.605", "Al 0.955 3.947 0.000", "Al 2.038 -0.955 2.403", "Al 2.038 0.955 0.000", "Al 0.955 2.038 2.403"]}}, "path_r2SCAN": {"columns": ["strain_percent", "stress_GPa", "energy_meV_per_atom", "volume_change_percent", "strain_along_x_percent", "strain_along_y_percent", "the_Cu–Cu_bond_that_stretches_most_ang"], "rows": ["0.0 | -0.01 | 0.0 | 0.0 | 0.0 | 0.0 | 2.403", "1.0 | 1.67 | 0.8 | 0.5 | -0.2 | -0.2 | 2.427", "2.5 | 3.87 | 4.6 | 1.3 | -0.6 | -0.6 | 2.463", "5.0 | 6.79 | 16.7 | 2.5 | -1.2 | -1.2 | 2.523", "5.6 | 7.11 | 20.5 | 2.7 | -1.4 | -1.4 | 2.539", "6.2 | 7.18 | 24.4 | 2.9 | -1.6 | -1.6 | 2.554", "6.9 | 6.99 | 28.3 | 2.9 | -1.9 | -1.9 | 2.569", "7.5 | 6.87 | 32.0 | 3.0 | -2.1 | -2.1 | 2.584"]}, "tests_of_stability_r2SCAN": {"columns": ["strain_percent", "lowest_phonon", "stiffness_of_the_softest_long_wave_GPa"], "rows": ["5.6 | 3.15 THz at q = (1, 0, 0) | 8.5"]}, "path_PBEsol_strain_percent_and_stress_GPa": "0.0 0.0; 1.0 1.54; 2.5 3.49; 5.0 6.14; 5.6 6.43; 6.2 6.52; 6.9 6.47; 7.5 6.5; 8.8 6.66; 10.0 7.56; 11.2 8.38; 11.9 8.26; 12.5 7.74", "path_RPBE_strain_percent_and_stress_GPa": "0.0 -0.03; 1.0 1.32; 2.5 2.94; 5.0 5.21; 7.5 5.71; 8.8 5.9; 10.0 6.72; 11.2 7.42; 11.9 7.33; 12.5 7.03", "at_the_highest_stress_r2SCAN": {"space_group": "I4/mcm (140)", "stresses_xx_yy_zz_yz_xz_xy_GPa_tension_positive": [-0.01, -0.01, 7.18, 0.0, 0.0, 0.0], "bonds_in_the_cell_with_their_lengths_unstrained_and_here_ang": ["2 Cu–Cu: 2.40 to 2.55", "8 Al–Al: 3.07 to 3.20", "4 Al–Al: 2.85 to 2.93", "2 Al–Al: 2.70 to 2.73", "16 Cu–Al: 2.55 to 2.55"], "structure": {"cell_ang": [[-2.945, 2.945, 2.554], [2.945, -2.945, 2.554], [2.945, 2.945, -2.554]], "atoms_ang": ["Cu 0.000 0.000 1.277", "Cu 0.000 0.000 3.830", "Al 0.966 3.911 0.000", "Al 1.979 -0.966 2.554", "Al 1.979 0.966 0.000", "Al 0.966 1.979 2.554"]}}, "notes_on_the_results": {"doubts": ["In PBEsol the structure changes abruptly, or the stress dips, just past 6.2% strain and 6.52 GPa, so its highest stress may be another form's.", "The functionals peak at very different strains, so they may not fail in the same way."]}, "run_times": ["r²SCAN relaxation of the crystal, in VASP (6 atoms): 330 s on 32 vCPUs (AMD EPYC).", "r²SCAN relaxations along the path, in VASP (6 atoms): 868 s on 32 vCPUs (AMD EPYC).", "r²SCAN phonons and stiffness of the unstrained crystal, in VASP (24 atoms): 1,826 s on 32 vCPUs (Intel Xeon).", "r²SCAN phonons and stiffness of the strained crystal, in VASP (24 atoms): 1,812 s on 32 vCPUs (AMD EPYC).", "PBEsol relaxation of the crystal, in VASP (6 atoms): 41 s on 32 vCPUs (AMD EPYC).", "PBEsol relaxations along the path, in VASP (6 atoms): 468 s on 32 vCPUs (AMD EPYC).", "RPBE relaxation of the crystal, in VASP (6 atoms): 67 s on 32 vCPUs (AMD EPYC).", "RPBE relaxations along the path, in VASP (6 atoms): 489 s on 32 vCPUs (AMD EPYC)."]}